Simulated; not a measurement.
{"formula": "BaBi2O6", "space_group": "Fddd", "property": "elastic stiffness", "method": {"name": "r²SCAN, from the stresses under strains of about 1% with the atoms relaxed, at 0 K", "program": "dft", "known_error": "In our tests of r²SCAN on semiconductors and insulators without moments, the bulk modulus was typically 6% from the measured one (167 crystals), and the shear modulus 4%, mostly too high (57)."}, "notes": ["The constants are the independent ones, in Voigt's notation, with x along a and y in the plane of a and b.", "The values leave out spin–orbit coupling.", "The remaining notes are on the crystal's structure and ground state.", "The gap in r²SCAN is typically 20 to 30% too narrow, by our tests."], "caution": "Some of these results are doubtful; see the notes after them.", "values": {"bulk_modulus_GPa": null, "shear_modulus_GPa": null, "young_modulus_GPa": null, "poisson_ratio": null, "elastically_stable": false, "elastic_constants_GPa": {"C11": 152, "C12": 55.0, "C13": 48.5, "C22": 102, "C23": 72.5, "C33": 152, "C44": 44.3, "C55": -6.6, "C66": 28.9}, "density_g_per_cm3": 6.92}, "structure": {"origin_choice": 2, "cell": {"a": 7.96, "b": 8.138, "c": 19.291}, "sites": [["Ba", "8a", 0.125, 0.125, 0.125], ["Bi", "16g", 0.125, 0.125, 0.5403], ["O", "16e", 0.4572, 0.125, 0.125], ["O", "32h", 0.087, 0.3695, 0.027]], "relaxed_in": "r²SCAN", "starting_structure": "a guess, made by putting other elements into another crystal's structure, and relaxing or resizing it with learned potentials"}, "ground_state": {"method": "r²SCAN", "program": "dft", "energy_above_hull_meV_per_atom": 24, "magnetic_order": "none"}, "notes_on_the_results": {"notes": ["The crystal is mechanically unstable, and has no moduli: the strain ε₅ lowers its energy.", "The remaining notes are on the crystal's structure and ground state.", "The crystal lies 24 meV per atom above another structure of this formula, one built by analogy with a form of SrBi₂O₆, in space group P-31m."]}, "run_times": {"this_property": ["r²SCAN relaxation in a fixed cell for the elastic constants, 7 runs (18 atoms, 75 k-points): from 7 s (1 step) to 29 s (6 steps) on 16 vCPUs (AMD EPYC), summing to 2.1 min."]}}